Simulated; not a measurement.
{"formula": "Ti8PdAg3", "space_group": "P4/mmm", "property": "orbital make-up of the electronic states", "method": {"name": "r²SCAN, with Löwdin's projections of the states", "program": "our DFT code", "known_error": "In our tests on 61 crystals, our DFT code and VASP agreed within 0.05 eV on a centre and 1 point on a share nine times in ten, but another choice of orbitals often changes a share by 10 to 60% of itself, and typically moves a centre by 0.1 eV, or by 0.3 for an early metal's d and 0.7 for a metal's p."}, "notes": ["Our DFT code projects the states on free atoms' orbitals, made orthogonal by Löwdin's method, and our own script averages over energy, so counts and shares are approximate.", "A shell's centre is the mean energy of the middle 80% of its filled states, over all its element's atoms, and its marks are the means around their 10% and 90% points. Its count includes its share of the bonds, so a formally empty shell has one too.", "Energies are from the Fermi level, and states are counted down to −12 eV, or −17 for Ti 3d. A shell may have gaps between its marks, so its centre is a mean and needn't be a level. Weight in a distant band can pull a mark far out, and the centre too.", "Densities of states are of both spins, and are converged to about 5%, except beside narrow peaks and in dips. Those at the Fermi level are averaged over about 0.1 eV, so beside a steep edge they take in its tail.", "The rest of the states lies in shells that aren't named, such as most elements' outer s, or in no orbital, as between the atoms. Most metals' empty p shells aren't projected on, so their neighbours' counts and shares take in part of that weight."], "structure": {"cell": {"a": 2.935, "c": 23.42}, "sites": [["Ti", "2g", 0, 0, 0.1589], ["Ti", "2g", 0, 0, 0.3332], ["Ti", "2h", 0.5, 0.5, 0.0787], ["Ti", "2h", 0.5, 0.5, 0.4127], ["Pd", "1a", 0, 0, 0], ["Ag", "1b", 0, 0, 0.5], ["Ag", "2h", 0.5, 0.5, 0.2458]], "relaxed_in": "r²SCAN", "starting_structure": "a guess, made by putting other elements into another crystal's structure, and relaxing or resizing it with learned potentials"}, "values": {"filled_shells": {"Ti 3d": {"electrons_per_atom": 2.9, "centre_eV": -1.37, "lower_mark_eV": -3.6, "upper_mark_eV": -0.5}, "Pd 4d": {"electrons_per_atom": 9.3, "centre_eV": -3.74, "lower_mark_eV": -4.8, "upper_mark_eV": -2.1}, "Ag 4d": {"electrons_per_atom": 9.8, "centre_eV": -5.42, "lower_mark_eV": -6.1, "upper_mark_eV": -4.3}}, "states_at_the_fermi_level_per_eV_per_atom": 0.54, "mean_states_per_eV_per_atom_in_ranges_from_the_fermi_level": {"−1.5 to 0 eV": 1.04, "−0.3 to 0 eV": 0.56, "0 to 0.3 eV": 0.71, "0 to 1.5 eV": 1.41}, "shares_at_the_fermi_level_percent": {"Ti 3d": 72, "Pd 4d": 3, "Ag 4d": 2, "the rest": 24}, "states_at_the_fermi_level_per_eV_per_atom_of_its_element": {"Ti 3d": 0.58, "Pd 4d": 0.19, "Ag 4d": 0.038}}, "ground_state": {"method": "r²SCAN", "program": "our DFT code", "energy_above_hull_meV_per_atom": 3, "magnetic_order": "none"}, "notes_on_the_results": {"notes": ["Within 1.5 eV of the Fermi level the density of states, per eV and atom and averaged over about 0.1 eV, is highest (2.29) at +1.10 eV. Within 1.5 eV of the Fermi level it is lowest (0.51) at −0.10 eV."]}, "run_times": {"this_property": ["Our DFT code, r²SCAN single point with density of states (12 atoms, 432 k-points, 1,452-point k-mesh for the density of states): 26 s on 16 vCPUs (AMD EPYC)."]}}